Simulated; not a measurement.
{"formula": "Sr2Zn2Sb2O", "space_group": "P6_3/mmc", "property": "Seebeck coefficient against doping and temperature", "of": {"carriers": "electrons"}, "method": {"name": "Boltzmann equation at a constant relaxation time, on r²SCAN's bands with spin–orbit coupling", "program": "The DFT code and BoltzTraP2 26.3.1", "known_error": "In our tests on 18 doped crystals with gaps under 1 eV in r²SCAN, it missed 76 measured coefficients by 24 μV/K in the median, and nine in ten by under 100. Our checks add no k-points between the lines that a note describes, so a value can occasionally be off by several times what they show, above all where many bands cross near an edge, as in a supercell."}, "notes": ["Each mass is that of one parabolic band with as many electrons and the same conductivity or Seebeck coefficient. Those are of the electrons alone, and count the undoped crystal's own among them.", "The values without an axis are for grains of all orientations side by side.", "While one sign of carrier conducts, the coefficient depends on how the relaxation time changes with energy, and not on its length. The second set of values has scattering in proportion to the density of states, which in doped crystals missed measurements by more, nearly always falling short, and sometimes had the wrong sign.", "The highest power factor is sought among the dopings of 10¹⁷ to 10²¹ per cm³ that give the coefficient the carriers' own sign, and leave the Fermi level within 0.5 eV of the gap.", "Doping only moves the Fermi level in the static crystal's bands, which is crude at 10²¹ per cm³. Phonon drag and polarons are left out, and whether the crystal can be so doped or so heated isn't calculated.", "The remaining notes are on the crystal's structure and ground state.", "The gap of an oxide of Zn, Cd, In or tetravalent Sn in r²SCAN is often half the real one.", "With spin–orbit coupling a gap in r²SCAN is usually too narrow, so it needn't be nearer the real one than the gap without."], "caution": "Some of these results are doubtful; see the notes after them.", "values": {"net_doping_per_cm3": [1e+18, 1e+19, 1e+20, 1e+21], "seebeck_coefficient_microvolt_per_K": {"300 K": [-482, -287, -114, -27], "600 K": [-570, -373, -185, -54], "900 K": [-419, -422, -233, -80]}, "seebeck_coefficient_with_scattering_by_density_of_states_microvolt_per_K": {"300 K": [-437, -244, -81, -10], "600 K": [-516, -326, -142, -24], "900 K": [-17, -359, -184, -40]}, "seebeck_coefficient_by_axis_microvolt_per_K": {"a": {"300 K": [-482, -287, -114, -29], "600 K": [-570, -374, -186, -57], "900 K": [-410, -423, -234, -83]}, "c": {"300 K": [-483, -288, null, -8], "600 K": [null, null, null, -24], "900 K": [null, null, null, null]}}, "conductivity_over_relaxation_time_1e18_per_ohm_m_s": {"300 K": [0.1, 1.0, 10, 78], "600 K": [0.098, 0.98, 9.5, 77], "900 K": [0.13, 0.93, 9.0, 74]}, "conductivity_over_relaxation_time_by_axis_1e18_per_ohm_m_s": {"a": {"300 K": [0.14, 1.4, 13, 110], "600 K": [0.13, 1.3, 13, 100], "900 K": [0.18, 1.2, 12, 100]}, "c": {"300 K": [0.037, 0.37, null, 24], "600 K": [null, null, null, 22], "900 K": [null, null, null, null]}}, "undoped_seebeck_coefficient_microvolt_per_K": {"600 K": -11, "900 K": -68}, "undoped_seebeck_coefficient_with_scattering_by_density_of_states_microvolt_per_K": {"600 K": 479, "900 K": 287}, "undoped_seebeck_coefficient_by_axis_microvolt_per_K": {"a": {"600 K": 15, "900 K": -50}, "c": {"600 K": -296, "900 K": null}}, "undoped_conductivity_over_relaxation_time_1e18_per_ohm_m_s": {"600 K": 0.0053, "900 K": 0.096}, "undoped_conductivity_over_relaxation_time_by_axis_1e18_per_ohm_m_s": {"a": {"600 K": 0.0072, "900 K": 0.13}, "c": {"600 K": 0.0014, "900 K": null}}, "undoped_carriers_of_each_sign_per_cm3": {"600 K": 2.5e+16, "900 K": 5.2e+17}, "fermi_level_above_the_conduction_band_bottom_eV": {"300 K": [-0.08, -0.02, 0.08, 0.36], "600 K": [-0.22, -0.09, 0.05, 0.35], "900 K": [-0.36, -0.19, 0.0, 0.33]}, "conductivity_mass_in_electron_masses": {"300 K": [0.27, 0.27, 0.28, 0.36], "600 K": [0.29, 0.29, 0.3, 0.37], "900 K": [0.31, 0.31, 0.31, 0.38]}, "seebeck_mass_in_electron_masses": {"300 K": [0.92, 0.92, 0.91, 0.9], "600 K": [0.91, 0.91, 0.91, 0.91], "900 K": [0.91, 0.91, 0.91, 0.92]}, "highest_power_factor_over_relaxation_time_1e10_W_per_m_K2_s": {"300 K": 13, "600 K": 34, "900 K": 58}, "doping_at_that_power_factor_per_cm3": {"300 K": 7e+19, "600 K": 2e+20, "900 K": 3e+20}, "seebeck_coefficient_at_that_power_factor_microvolt_per_K": {"300 K": -139, "600 K": -144, "900 K": -147}, "gap_of_these_bands_eV": 0.72}, "structure": {"cell": {"a": 4.458, "c": 19.675}, "sites": [["Sr", "2a", 0, 0, 0], ["Sr", "2b", 0, 0, 0.25], ["Zn", "4f", "1/3", "2/3", 0.1478], ["Sb", "4f", "1/3", "2/3", 0.6098], ["O", "2c", "1/3", "2/3", 0.25]], "relaxed_in": "r²SCAN", "starting_structure": "a guess, made by putting other elements into another crystal's structure, and relaxing or resizing it with learned potentials"}, "ground_state": {"method": "r²SCAN", "program": "dft", "energy_above_hull_meV_per_atom": 0, "magnetic_order": "none"}, "notes_on_the_results": {"notes": ["The undoped crystal's own electrons and holes change the coefficient by 10 μV/K or more up to 10¹⁸ per cm³ at 900 K, and the second set's often at heavier doping and lower temperature too. Those values hang on the gap, and on giving electrons and holes the same relaxation time. r²SCAN usually makes a gap too narrow. HSE06 gives these bands a gap of 0.94 eV.", "The bands have a gap of 0.72 eV, against a gap of 0.92 eV without spin–orbit coupling.", "The sums count the calculated bands' states within 1.2 eV of the band edges, with BoltzTraP2's limit on the Fermi function's argument (fd._FD_XMAX) set to 60. For the second set, our script finds the mean squared velocity at each energy in bins of 0.005 meV, on up to eight randomly shifted k-meshes.", "BoltzTraP2 interpolated the bands from 262 k-points that symmetry leaves distinct, and misses further points near the edges by about 1 meV. The crystal's lattice planes lie up to 19.7 Å apart, so each k-point near a band edge was put on a line of 16 across the zone, at right angles to those planes. As a check, the sums were repeated with lines of half as many, and with a Fourier series that is smoother from one line to the next, each time with other random shifts. That changes the given tables of Seebeck coefficients and conductivities by 5% or less, with a coefficient's size taken as at least 86 μV/K and at most 500. Any that it changes by over 5%, or doesn't give, is null, as is an axis's coefficient wherever its conductivity is. So is any mass or power factor that rests on one, or itself changes by over 10%, or whose best doping isn't settled.", "The undoped values hang on the gap, and the coefficient above all on the assumption that electrons and holes have the same relaxation time. At 600 and 900 K the two sets disagree even in its sign, so the bands alone don't settle it. At 600 K they hold only for a perfect crystal, since a real one's defects can outnumber so few carriers. At 300 K so few carriers cross the gap that they aren't given."]}, "run_times": {"this_property": ["r²SCAN+SOC single point with band energies, 4 runs (14 atoms, 98 k-points): from 16 s (bands at 9 k-points) to 38 s (bands at 60 k-points) on 16 vCPUs (AMD EPYC), summing to 1.9 min.", "r²SCAN+SOC single point with band energies (14 atoms, 98 k-points, bands at 148 k-points): 2.5 min on 16 vCPUs (Intel Xeon).", "BoltzTraP2, band interpolation and Boltzmann transport, 3 runs (14 atoms, 15 bands): from 22 s to 28 s (both of those: 262 irreducible k-points) on 4 vCPUs (AMD EPYC), summing to 76 s.", "Together these used 76 vCPU-minutes."]}}